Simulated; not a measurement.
{"formula": "Fr2Hg3I8", "space_group": "Cm", "property": "relaxed structure and formation energy", "method": {"name": "r²SCAN+rVV10", "program": "dft", "known_error": "On compounds with a large volume per atom in our tests, it missed measured formation enthalpies by 0.06 eV per atom and volumes by 1.7% on average."}, "notes": ["The values with spin–orbit coupling rest on a further run, with no atom moved. All the others leave it out.", "The hull is built from a list of measured and predicted phases of these elements, in the same method. Most of those were relaxed by a learned potential and then loosely by DFT, which in a few left the potential's cell as it was.", "A label such as Hg1 counts that element's sites, in the structure's order.", "Our list of phases has no other structure of this formula, so none was compared.", "Nearly all the compounds of Fr from which the hull is built are copies of like elements' compounds, so a missing competing phase is likelier than usual.", "Francium has no stable isotope, so this crystal is radioactive.", "The gap of a halide in r²SCAN+rVV10 is typically 25 to 35% too narrow, by our tests.", "With spin–orbit coupling a gap in r²SCAN+rVV10 is usually too narrow, so it needn't be nearer the real one than the gap without."], "caution": "Some of these results are doubtful; see the notes after them.", "structure": {"cell": {"a": 7.395, "b": 22.004, "c": 7.645, "beta": 109.9}, "sites": [["Fr", "4b", 0, 0.1258, 0], ["Hg", "2a", 0.2719, 0, 0.5877], ["Hg", "4b", 0.3928, 0.1951, 0.6536], ["I", "2a", 0.3722, 0, 0.965], ["I", "2a", 0.9137, 0, 0.3268], ["I", "4b", 0.5044, 0.0954, 0.4863], ["I", "4b", 0.4786, 0.3068, 0.5004], ["I", "4b", 0.5138, 0.1958, 1.033]], "relaxed_in": "r²SCAN+rVV10", "before_relaxation": {"source": "a guess, made by putting other elements into another crystal's structure, with its cell estimated from like compounds, by learned potentials and a fit to DFT's volumes", "space_group": "Cm", "cell": {"a": 7.519, "b": 22.517, "c": 7.975, "beta": 108.86}, "sites": [["Fr", "4b", 0, 0.1351, 0], ["Hg", "2a", 0.1786, 0, 0.5178], ["Hg", "4b", 0.3658, 0.1914, 0.6233], ["I", "2a", 0.2655, 0, 0.8779], ["I", "2a", 0.8548, 0, 0.2353], ["I", "4b", 0.4408, 0.0935, 0.4369], ["I", "4b", 0.4477, 0.3061, 0.4937], ["I", "4b", 0.4988, 0.1907, 0.9902]]}}, "values": {"formation_energy_eV_per_atom": -0.784, "energy_above_hull_meV_per_atom": 1, "band_gap_eV": 2.01, "gap_is_direct": true, "least_direct_gap_eV": 2.01, "density_g_per_cm3": 5.86, "volume_Å3_per_atom": 44.99, "magnetic_order": "none", "formation_energy_with_spin_orbit_eV_per_atom": -0.781, "band_gap_with_spin_orbit_eV": 1.71, "least_direct_gap_with_spin_orbit_eV": 1.71, "dimensions_of_bonding": 3, "is_polar": true, "nearest_neighbours_Å": {"Hg–I": 2.72, "Fr–I": 3.93}, "neighbours": {"Fr": "9 I at 3.93 to 4.42 Å", "Hg1 and Hg2": "4 I at 2.72 to 2.98 Å [HgI₄ tetrahedron, angles 90 to 129°]", "I1 and I2": "1 Hg at 2.72 Å and 2 Fr at 3.93 to 3.98 Å", "I3 and I4": "2 Hg at 2.80 to 2.98 Å (98 to 100° apart) and 2 Fr at 4.05 to 4.42 Å", "I5": "1 Hg at 2.73 Å and 3 Fr (1 at 3.93, 1 at 4.00 and 1 at 4.03 Å)"}, "lowest_mixture_of_other_formulas": [{"formula": "FrHg2I5", "space_group": "P2_1/m", "share_of_atoms": 0.821, "formation_energy_eV_per_atom": -0.701, "structure_is_by_analogy": true}, {"formula": "Fr2HgI4", "space_group": "P2_1/m", "share_of_atoms": 0.179, "formation_energy_eV_per_atom": -1.168, "structure_is_by_analogy": true}], "energy_above_that_mixture_meV_per_atom": 1}, "notes_on_the_results": {"notes": ["DFT reaches this structure both by itself and after a learned potential has taken the relaxation's first steps. No distortion of lower symmetry was looked for, except any that an order of spins or orbitals brings, so the crystal may be unstable against one.", "The crystal's relaxation moved far from the starting structure.", "Through its 4 I, Hg1 shares corners with 2 Hg (Hg–I–Hg 98°). Through its 4 I, Hg2 shares corners with 3 Hg (Hg–I–Hg 98 to 100°). That count leaves out Fr.", "The formation energy is relative to bcc Fr (a calculated form, as the solid has never been made), solid Hg and solid I₂.", "No moments survive from a start with parallel spins.", "The band gap is direct, at Γ."]}, "run_times": {"relaxation_and_ground_state": ["The learned potential PET-MAD, first guess at the structure, which DFT may not use (13 atoms): 15 s on 4 vCPUs (Intel Xeon).", "r²SCAN+rVV10 single point, 3 runs (13 atoms): from 2.0 min (12 k-points) to 6.2 min (15 k-points, spin-polarised) on 4 vCPUs (Intel Xeon), summing to 14 min.", "r²SCAN+rVV10 relaxation, 3 runs (13 atoms): from 2.3 min (75 k-points, 2 steps) to 8.4 min (15 k-points, 13 steps) on 16 vCPUs (Intel Xeon), summing to 13 min.", "r²SCAN+rVV10 single point with band energies (13 atoms, 15 k-points, bands at 53 k-points): 98 s on 16 vCPUs (Intel Xeon).", "r²SCAN+rVV10 single point with band energies (13 atoms, 15 k-points, bands at 11 k-points): 3.4 min on 4 vCPUs (Intel Xeon).", "r²SCAN+rVV10+SOC single point with band energies, 2 runs (13 atoms, 12 k-points): 4.2 min (bands at 10 k-points) and 26 min (with a search for the band edges over many further k-points) on 16 vCPUs (Intel Xeon).", "Together these used 13 vCPU-hours."]}}